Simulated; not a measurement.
{"series": "Nb clusters on bare InP(110)", "what_changes": "the number of atoms", "about": "These values are gathered from the members' own records, and the series may have further members that aren't given here. A pair of members is compared in the methods that have both. The methods disagree on it if two put it in opposite orders, each by more than any stated margin, and it's otherwise too close to tell if one is within that margin. Signs are counted likewise. A percentage is null where the mean size is within the margin. Agreement between methods doesn't show that they're right.", "quantities": [{"quantity": "energy per atom over the bulk metal, in eV", "methods_and_checks": ["Slab DFT in our DFT code, on the lowest flat and heaped clusters that a search with learned potentials and DFT found. Each semilocal method relaxed those, and any hybrid's or VASP's values are single points. A positive binding is a gain. One that breaks or much stretches a bond of the slab counts as reacted, and is used only where no other was found, or where most clusters react. A cluster is heaped if an atom sits on top of others, or stands over 1.2 Å above one and clearly further from the slab, so an upright one counts. Any other is called flat, and can be tilted, puckered or even three-dimensional. Either may be a saddle. This method missed our own marks against measurements. In r²SCAN+rVV10, dimers' binding on metals had a median error of 47% (0.09 eV; always guessing the measured median gives 34%), too strong in 6 of 14, with the right sign in 10 of 11 changes over 0.1 eV. Lone atoms' binding, nearly all on metals, had a median error of 26% (0.53 eV; always guessing the measured median gives 15%), too strong in 21 of 26, with the right sign in 48 of 62 changes over 0.1 eV. Whether the flat cluster of six is the lower gave the observed wetting in 50 of 59 pairs, and wrongly said 'wets' in 9 and 'does not wet' in 0, while guessing that metals alone are wetted gets 50. No nitride, silica or passivated face was among these. The search can miss a form's lowest cluster, and the slab, its mesh or a sheet's cell can be too small. A search of twice the effort from another seed, on 25 random pairs whose surface mostly stays intact, ended over 0.1 eV lower for 8 of 129 structures and as much higher for 1 (by at most 1.2 eV, or 11% of that one's binding against free atoms). It found 6 forms that the first hadn't, and missed 3. With a denser mesh (and a metal one layer thicker) or a wider sheet, the binding per atom of 12 clusters of four against free atoms moved by at most 0.09 eV (2%). Heaped less flat moved by at most 0.11 eV (10% of its mean size), but for one case whose new search missed the lowest heap, by 2.0 eV."], "members": [{"member": "2 atoms", "note": "The cluster that the energies use lies wholly beneath the slab's top layer, so they say nothing of how the metal binds to this surface or wets it. The surface reacts, and a lower structure may well have been missed.", "r²SCAN+rVV10": 0.86, "PBEsol": 0.63, "rev-vdW-DF2": 0.68}, {"member": "3 atoms", "note": "The surface reacts, and a lower structure may well have been missed.", "r²SCAN+rVV10": 0.69, "PBEsol": 0.57, "rev-vdW-DF2": 0.57}], "agreement": {"margin": 0.04, "all methods": {"on_each_member's_sign": {"agree": 2, "disagree": 0}, "on_each_pair's_order": {"agree": 1, "disagree": 0}}, "PBEsol against r²SCAN+rVV10": {"on_each_member's_sign": {"agree": 2, "disagree": 0}, "on_each_pair's_order": {"agree": 1, "disagree": 0}, "mean_difference": -0.175, "mean_absolute_difference_as_percent_of_the_mean_size": 22.6, "mean_absolute_difference_in_changes_between_members_as_percent_of_their_mean_size": 64.7}, "rev-vdW-DF2 against r²SCAN+rVV10": {"on_each_member's_sign": {"agree": 2, "disagree": 0}, "on_each_pair's_order": {"agree": 1, "disagree": 0}, "mean_difference": -0.15, "mean_absolute_difference_as_percent_of_the_mean_size": 19.4, "mean_absolute_difference_in_changes_between_members_as_percent_of_their_mean_size": 35.3}}}]}